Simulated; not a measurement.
{"film": "amorphous In–Ga–Zn oxide (In:Ga:Zn = 1:2:1)", "defect": "one added O", "series": "Added O atoms in amorphous In–Ga–Zn oxide (In:Ga:Zn = 1:2:1), from site to site", "method": "Plane-wave PAW DFT in our DFT code, at the one k-point (¼, ¼, ¼) and at the film's own fixed lattice. r²SCAN found the structures, with the middle of a smooth cutoff at 330 eV in the searches and then at 540 eV. HSE06, DD-PBE0 and HISS are single points at those structures, at 510 eV. DD-PBE0 has 1/ε∞ = 0.287 of exact exchange, by the film's calculated ε∞, and HISS is a double range-separated hybrid. An even number of electrons was relaxed without spin, and then tested for a lower magnetic state in r²SCAN, but in the hybrids only at a peroxide's saddles with a narrow gap. \"HSE06, relaxed\" is no single point, but has each structure converged again in HSE06. At each charge DFT relaxed starting structures about the site. Where a first round of those gave a form of the wanted sort, with an even number of electrons, a learned potential proposed more. The lowest form of that sort was taken, which needn't be the lowest in the cell. Where hops were searched, it then settled, step by step, into any lower minimum that it reaches with its charge kept, either over less than 0.2 eV or, if that minimum is no hop away, by a way no higher than its lowest hop. The film wasn't annealed about it. At −2 the added O is an oxide ion like the rest, and is taken to be the one that is left over when all O are matched to the perfect film's sites by the least movement. At 0 two O are bonded, as a peroxide. The first starts lay within about 3.5 Å of the chosen O, and were followed wherever they relaxed to. The charge −1, which has one hole within 4.2 Å of the added O, was searched from their forms. A single hole counts as trapped if two atoms have at least 0.45 of its spin in r²SCAN, by Hirshfeld's moments. r²SCAN tends to spread a hole, and to distort the film too little about it. It may find none where a hybrid would, and the hybrids' single points may bind one too weakly. That, or a missed form, would make the correlation energy U too low. So a hole was also relaxed in HSE06 directly, with the metals pushed back from one O near the defect, and the spin set there. It began from r²SCAN's lowest minimum, or from the form with no hole, and r²SCAN's starts may include its result. In \"HSE06, relaxed\", levels and comparisons between sites take the lower of the two forms, unless that hole went over 4.2 Å away. Where it's over 0.1 eV the lower, those comparisons leave out the other methods' values that involve this charge, as a film's means always do. They leave out those values in every method where HSE06's hole didn't stay at the defect, and r²SCAN's lies over 0.2 eV above one that spread or went elsewhere. A hop moves the defect by over 1.5 Å, or changes which anions are bonded to each other. It keeps its charge all the way, and in r²SCAN has a barrier back of at least 0.15 eV. Ways on which the charge leaves for a band weren't aimed at, and don't count. An oxide ion often moves by pushing on the next, so any O within 3 Å of it may make that move. But where the spare's own place moves no more than 1.5 Å, it's called a rearrangement, and isn't ranked among the ion's hops. A peroxide's paths were searched without spin, so a lower one on which its two holes part would be missed. A hop's barrier is r²SCAN's highest saddle over the start, with no zero-point energy or correction for images. Where it has several, those within 0.1 eV of that one were tested too, and some lower ones, as where its prefactor is large. So was every saddle at which a peroxide's bond is over 1.6 Å long, or shared with a third O, as the hybrids raise those. Its rate adds the waiting time over any of them that lengthens the wait by a quarter or more in some method. An untested one may still be the slowest. A rate is along that one way, and counts no time in any minimum but the start. A hop's end may fall further. A single hop may be undone, so these aren't the activation energies of diffusion. Climbing-image nudged elastic bands (NEBs) ran towards the likeliest neighbouring minima. A saddle was sought at each hump, and any that converged was relaxed down both sides, until saddles, or NEBs with no hump, joined the two ends, or a few rounds had run. The lowest hops found are given, with each sort of end in turn. Rates are from harmonic transition-state theory with quantum modes and no thermal expansion, times Skodje and Truhlar's tunnelling factor for a parabolic barrier. A prefactor is one saddle's rate divided by exp(−barrier/kT), so it includes the zero-point energy, which the barrier leaves out. Every method's rate has r²SCAN's prefactor, in which any other mode within 15 cm⁻¹ of zero counts as 15. The modes are the whole cell's, at the lower cutoff. Structures and charges are r²SCAN's. A way that was still unjoined after a few rounds of NEBs was dropped, unless those put it under every joined hop, in which case more were run. In, Ga and Zn count as bonded to O, F or N within 2.65, 2.35 and 2.5 Å, and to Cl within 0.35 more. Two anions are bonded within 2.1 Å, or 2.3 with Cl. A metal's count of O leaves out an added O₂. Its bond to O is broken or made if it passes that length by 0.15 Å on both sides.", "film's_making": "The film is modelled by 8 cubic, periodic and stoichiometric cells of 171 atoms, with no surface and no hydrogen of their own. A learned potential cooled each from a melt, at 10 K/ps from 1,900 to 700 K, at no pressure. r²SCAN relaxed the cells to zero pressure, though a cube keeps a shear stress of about 1 GPa, and aged them: it put a vacancy (neutral, and +2) or a proton at each O, or a hydride beside each metal atom, relaxed, undid that and relaxed again, and kept any form that was over 0.04 eV lower with no O–O or metal–metal bond. A wider search can still find lower ones. A sputtered or ALD film isn't made so, and its structure may differ.", "known_errors": "At 14 sites of seven such defects in two compositions, r²SCAN's search was repeated with about twice the starts and paths. Two, of F and Cl in an O's place, found lower starts and hadn't ended. Of the others' 14 lowest barriers, eight stayed within 0.05 eV, and six fell, by 3 to 23%, so a lower hop is often missed. Converged again in cells four times as large, in r²SCAN at the lower cutoff, 13 barriers moved by 0.06 eV (root mean square; 4% of their mean), and one of them by about 20%. Another, which moves 26 atoms, didn't converge there. At the same structures, 94 r²SCAN barriers, none of them O₂'s, differed in VASP by 0.05 eV (root mean square; 4% of their mean), and the oxide ion's by 9%. Against the RPA at the same structures, 131 barriers of F, Cl, N₂ and the oxide ion differed by 8% in r²SCAN, 4% in HSE06, 5% in DD-PBE0 and 14% in HISS (root mean squares, over their mean of 1.3 eV). But 31 of a peroxide were on average 5% under the RPA's in r²SCAN, and 28% over it in HSE06, 33% in DD-PBE0 and 55% in HISS. These defects' prefactors weren't tested, and nor was the harmonic approximation.", "lab_check": "We know of no measured barrier or rate that is surely this defect's, so these values are unchecked.", "cell": {"atoms": "In18 Ga36 Zn18 O99", "side_Å": 12.88, "film's_density_g/cm³": 5.66}, "site": "cell 2, site 126, an O that was chosen at random, apart from its cell's others", "charges": [{"charge": "−2", "start": {"it_is": "an oxide ion", "its_anions": [{"atom": "O", "its_metals_(and_how_many_O_each_has)": "Ga at 1.87 Å (5 O), In at 2.07 Å (4 O), In at 2.18 Å (5 O), Zn at 2.45 Å (5 O)", "Bader_charge_e": -1.33}]}, "other_charges'_lowest_forms,_with_electrons_at_the_conduction_edge": {"0": {"away_Å": 3.1, "over_this_start,_with_that_move_but_no_barrier_eV": {"r²SCAN": 2.16, "HSE06": 2.55, "DD-PBE0": 3.46, "HISS": 3.43, "HSE06, relaxed": 2.64}}, "−1": {"away_Å": 0.2, "over_this_start,_with_that_move_but_no_barrier_eV": {"HSE06, relaxed": 1.99}}}, "search": "22 relaxations at neighbouring places, 24 NEBs and 20 saddles, some of which may be the same", "hops": [{"hop": "the spare oxide ion moves on", "the_spare's_place_moves,_whichever_O_takes_it,_by_Å": 1.98, "saddles_on_the_way": 4, "film's_change": {"furthest_move": "O by 1.98 Å", "move_over_0.5_Å": "6 O, 3 Ga, 1 In and 3 Zn", "bonds_broken": "2 In–O, 5 Ga–O and 5 Zn–O", "bonds_made": "2 In–O, 5 Ga–O and 4 Zn–O"}, "saddle": {"its_unstable_mode_moves_most": "O", "moving_O's_metals": "Ga at 1.79 Å (4 O), Ga at 1.81 Å (5 O)", "atoms_within_3.5_Å_of_the_moving_O_xyz": "O 0.00 0.00 0.00; Ga -0.52 -1.68 0.35; Ga 0.62 1.69 -0.16; Zn 2.19 -0.44 -1.57; O -0.62 2.19 -1.52; O 1.88 1.40 1.49; O -2.10 -1.36 1.25; O 0.88 -2.31 1.42; O 0.57 -0.77 -2.88; In -1.94 0.43 2.31; O 2.23 1.70 -1.19; O -0.83 -2.72 -1.16; O 3.00 -0.95 0.07; Zn -2.48 1.73 -0.98; In 2.32 -0.67 2.08; O -2.64 0.07 -1.91; Ga -1.22 -0.19 -3.05; O 0.12 3.17 0.92; O -2.43 2.08 0.94", "imaginary_wavenumber_cm⁻¹": 134}, "end": {"it_is": "an oxide ion", "its_anions": [{"atom": "O", "its_metals_(and_how_many_O_each_has)": "Ga at 1.89 Å (5 O), In at 2.10 Å (6 O), In at 2.24 Å (6 O)", "Bader_charge_e": -1.26}]}, "end_over_the_start_eV": {"r²SCAN": 0.62, "HSE06": 0.64, "DD-PBE0": 0.65, "HISS": 0.69, "HSE06, relaxed": 0.65}, "barrier_eV": {"r²SCAN": 0.91, "HSE06": 0.89, "DD-PBE0": 0.89, "HISS": 0.9, "HSE06, relaxed": 0.91}, "barrier's_range_across_methods": {"eV": 0.02, "percent_of_their_mean": 2}, "repeats": [{"method": "Exact exchange with RPA correlation in our DFT code, on r²SCAN's orbitals, with a screening cutoff of 200 eV and at the same k-point and structures. The program warns of so coarse a mesh, but in one InGaZnO₄ cell a 2×2×2 one moved a level and two barriers of vacancies or H by under 0.01 eV (about 1% of a barrier).", "barrier_eV": 0.88}], "zero-point_change_eV": 0.0, "rates": {"100 °C": {"prefactor_THz": 4.6, "log10_of_the_rate_per_second": {"r²SCAN": 0.4, "HSE06": 0.7, "DD-PBE0": 0.7, "HISS": 0.5, "HSE06, relaxed": 0.4}, "range_in_decades": 0.3}, "250 °C": {"prefactor_THz": 4.8, "log10_of_the_rate_per_second": {"r²SCAN": 3.9, "HSE06": 4.1, "DD-PBE0": 4.2, "HISS": 4.0, "HSE06, relaxed": 4.0}, "range_in_decades": 0.2}, "400 °C": {"prefactor_THz": 4.9, "log10_of_the_rate_per_second": {"r²SCAN": 5.9, "HSE06": 6.0, "DD-PBE0": 6.1, "HISS": 5.9, "HSE06, relaxed": 5.9}, "range_in_decades": 0.2}}, "notes": ["Much of the cell rearranges on the way, so its barrier and prefactor may depend strongly on the cell's size."]}, {"hop": "the spare oxide ion moves on", "the_spare's_place_moves,_whichever_O_takes_it,_by_Å": 2.33, "saddles_on_the_way": 2, "film's_change": {"furthest_move": "O by 2.33 Å", "move_over_0.5_Å": "9 O, 2 Zn and 1 In", "bonds_broken": "2 In–O, 5 Ga–O and 4 Zn–O", "bonds_made": "5 In–O, 4 Ga–O and 3 Zn–O"}, "saddle": {"its_unstable_mode_moves_most": "O", "moving_O's_metals": "Ga at 1.80 Å (4 O), Ga at 1.82 Å (5 O)", "atoms_within_3.5_Å_of_the_moving_O_xyz": "O 0.00 0.00 0.00; Ga -0.12 -1.79 0.13; Ga 1.02 1.47 -0.37; O -0.09 2.03 -1.83; Zn -1.93 1.57 -1.22; O -1.67 -2.02 1.07; O 2.30 1.19 1.20; O 1.36 -2.43 1.13; O -2.13 0.02 -2.28; O 0.58 3.02 0.68; O -0.32 -2.80 -1.42; In -1.86 -0.33 2.58; O 2.64 1.46 -1.46; O -2.22 2.59 0.32; Zn 2.78 -0.59 -1.92; In 2.80 -0.83 1.82; O 1.07 -0.86 -3.20; Ga -0.72 -0.29 -3.40", "imaginary_wavenumber_cm⁻¹": 44}, "end": {"it_is": "an oxide ion", "its_anions": [{"atom": "O", "its_metals_(and_how_many_O_each_has)": "In at 2.05 Å (6 O), In at 2.17 Å (6 O), In at 2.21 Å (6 O)", "Bader_charge_e": -1.25}]}, "end_over_the_start_eV": {"r²SCAN": 0.41, "HSE06": 0.46, "DD-PBE0": 0.46, "HISS": 0.49, "HSE06, relaxed": 0.47}, "barrier_eV": {"r²SCAN": 1.11, "HSE06": 1.21, "DD-PBE0": 1.25, "HISS": 1.38, "HSE06, relaxed": 1.21}, "barrier's_range_across_methods": {"eV": 0.27, "percent_of_their_mean": 22}, "zero-point_change_eV": -0.06, "rates": {"100 °C": {"prefactor_THz": 730.0, "log10_of_the_rate_per_second": {"r²SCAN": -0.2, "HSE06": -1.5, "DD-PBE0": -2.0, "HISS": -3.8, "HSE06, relaxed": -1.5}, "range_in_decades": 3.6}, "250 °C": {"prefactor_THz": 660.0, "log10_of_the_rate_per_second": {"r²SCAN": 4.1, "HSE06": 3.2, "DD-PBE0": 2.8, "HISS": 1.5, "HSE06, relaxed": 3.2}, "range_in_decades": 2.6}, "400 °C": {"prefactor_THz": 640.0, "log10_of_the_rate_per_second": {"r²SCAN": 6.5, "HSE06": 5.8, "DD-PBE0": 5.5, "HISS": 4.5, "HSE06, relaxed": 5.8}, "range_in_decades": 2.0}}}]}, {"charge": "0", "start": {"it_is": "a peroxide ion", "bonds": ["O–O at 1.508 Å"], "its_anions": [{"atom": "O", "its_metals_(and_how_many_O_each_has)": "Ga at 1.88 Å (5 O), In at 2.28 Å (6 O)", "Bader_charge_e": -0.76}, {"atom": "O", "its_metals_(and_how_many_O_each_has)": "In at 2.16 Å (6 O), In at 2.22 Å (6 O)", "Bader_charge_e": -0.67}]}, "other_charges'_lowest_forms,_with_electrons_at_the_conduction_edge": {"−1": {"away_Å": 3.0, "over_this_start,_with_that_move_but_no_barrier_eV": {"HSE06, relaxed": -0.65}}, "−2": {"away_Å": 3.1, "over_this_start,_with_that_move_but_no_barrier_eV": {"r²SCAN": -2.16, "HSE06": -2.55, "DD-PBE0": -3.46, "HISS": -3.43, "HSE06, relaxed": -2.64}}}, "search": "36 relaxations at neighbouring places, 26 NEBs and 29 saddles, some of which may be the same", "hops": [{"hop": "the peroxide moves whole", "saddles_on_the_way": 2, "film's_change": {"furthest_move": "O by 2.21 Å", "move_over_0.5_Å": "5 O and 1 Zn", "bonds_broken": "2 In–O, 3 Ga–O and 1 Zn–O", "bonds_made": "3 In–O, 1 Ga–O and 2 Zn–O"}, "saddle": {"its_unstable_mode_moves_most": "O", "bonds": ["O–O at 1.538 Å"], "its_anions": [{"atom": "O", "its_metals_(and_how_many_O_each_has)": "In at 2.14 Å (6 O), In at 2.21 Å (6 O)", "Bader_charge_e": -0.76}, {"atom": "O", "its_metals_(and_how_many_O_each_has)": "In at 2.14 Å (6 O)", "Bader_charge_e": -0.68}], "moving_O's_metals": "In at 2.14 Å (6 O)", "atoms_within_3.5_Å_of_the_moving_O_xyz": "O 0.00 0.00 0.00; O 0.18 1.51 0.22; In 1.79 0.61 -0.99; O 1.46 -1.48 -1.79; In -0.66 -1.23 -2.38; O -1.03 0.78 -2.57; In -0.87 2.54 -1.33; O -1.27 -0.55 2.68; O 3.18 0.23 0.48; Ga 0.07 -1.86 2.72; O 0.70 1.69 2.83; O -0.76 -3.05 -1.34; O 1.18 2.48 -2.12; O -0.31 -3.15 1.46; In 0.98 -3.34 -0.29", "imaginary_wavenumber_cm⁻¹": 95}, "end": {"it_is": "a peroxide ion", "bonds": ["O–O at 1.479 Å"], "its_anions": [{"atom": "O", "its_metals_(and_how_many_O_each_has)": "In at 2.09 Å (5 O), In at 2.21 Å (6 O)", "Bader_charge_e": -0.71}, {"atom": "O", "its_metals_(and_how_many_O_each_has)": "In at 2.17 Å (6 O)", "Bader_charge_e": -0.65}]}, "end_over_the_start_eV": {"r²SCAN": 0.17, "HSE06": 0.14, "DD-PBE0": 0.15, "HISS": 0.19, "HSE06, relaxed": 0.14}, "barrier_eV": {"r²SCAN": 0.57, "HSE06": 0.6, "DD-PBE0": 0.61, "HISS": 0.65, "HSE06, relaxed": 0.6}, "barrier's_range_across_methods": {"eV": 0.08, "percent_of_their_mean": 13}, "repeats": [{"method": "Exact exchange with RPA correlation in our DFT code, on r²SCAN's orbitals, with a screening cutoff of 200 eV and at the same k-point and structures. The program warns of so coarse a mesh, but in one InGaZnO₄ cell a 2×2×2 one moved a level and two barriers of vacancies or H by under 0.01 eV (about 1% of a barrier).", "barrier_eV": 0.59}], "zero-point_change_eV": -0.02, "rates": {"100 °C": {"prefactor_THz": 22.0, "log10_of_the_rate_per_second": {"r²SCAN": 5.6, "HSE06": 5.3, "DD-PBE0": 5.1, "HISS": 4.6, "HSE06, relaxed": 5.2}, "range_in_decades": 1.0}, "250 °C": {"prefactor_THz": 22.0, "log10_of_the_rate_per_second": {"r²SCAN": 7.8, "HSE06": 7.6, "DD-PBE0": 7.5, "HISS": 7.1, "HSE06, relaxed": 7.5}, "range_in_decades": 0.7}, "400 °C": {"prefactor_THz": 22.0, "log10_of_the_rate_per_second": {"r²SCAN": 9.1, "HSE06": 8.9, "DD-PBE0": 8.8, "HISS": 8.5, "HSE06, relaxed": 8.8}, "range_in_decades": 0.6}}}], "barriers_of_the_other_hops_that_were_found,_in_r²SCAN_at_the_lower_cutoff_eV": [1.29, 1.53, 1.57, 1.74], "notes": ["In r²SCAN, HSE06, DD-PBE0, HISS and relaxed HSE06, another charge's lowest form lies under the top of every hop that was found, so it may sooner change its charge in a film that has free electrons. Doing so in place may take more."]}], "note_on_the_runs": "A run of rough relaxations has up to four, with the time of all and the steps of the longest.", "run_times": ["rough r²SCAN relaxations of a search, in our DFT code, 15 runs (172 atoms): 521 to 1,256 s each on 4 vCPUs (AMD EPYC, AMD EPYC 9755, Intel Xeon).", "rough r²SCAN bands, with their saddles and descents, in our DFT code, 50 runs (172 atoms): 202 to 6,349 s each on 4 vCPUs (AMD EPYC, AMD EPYC 9755, Intel Xeon).", "r²SCAN saddle search and single point, in our DFT code, 3 runs (172 atoms): 372 to 801 s each on 8 vCPUs (AMD EPYC 9755, Intel Xeon).", "single points in HSE06, DD-PBE0, HISS, with the search for lower states, in our DFT code, 6 runs (172 atoms): 39 to 53 s each on one H100.", "HSE06 saddle search and single point, in our DFT code, 3 runs (172 atoms): 29 to 55 s each on one H100.", "r²SCAN relaxation and single point, in our DFT code, 3 runs (172 atoms): 198 to 467 s each on 8 vCPUs (AMD EPYC, AMD EPYC 9755, Intel Xeon).", "HSE06 relaxation and single point, in our DFT code, 3 runs (172 atoms): 22 to 29 s each on one H100.", "the whole cell's rough r²SCAN force constants, by finite differences, in our DFT code, 5 runs (172 atoms): 184 to 186 s each on one H100.", "single point with r²SCAN, then the RPA, in our DFT code, 4 runs (172 atoms): 91 to 98 s each on one H100."]}